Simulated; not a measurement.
{"formula": "Gd6RhCl10", "space_group": "P-1", "property": "magnetic ground state among collinear orders", "method": {"name": "r²SCAN+rVV10", "program": "dft", "known_error": "On compounds whose moments are Gd's in our tests, it told rightly whether a magnet has a net moment or is an antiferromagnet in 74 of 88, and gave a net moment to 14 of the 68 antiferromagnets. Its competing phases and elements may have used any of our builds. Put on one zero, their energies agreed within 0.13 meV per atom in nine of ten, but about one magnetic run in fifty ended in another state."}, "notes": ["The moments are spins alone, and a site's is that within a sphere whose radius is about 0.4 of its atom's shortest bond.", "A label such as Gd1 counts that element's sites, in the structure's order."], "caution": "Some of these results are doubtful; see the notes after them.", "structure": {"cell": {"a": 7.123, "b": 8.847, "c": 8.781, "alpha": 110.52, "beta": 108.3, "gamma": 96.9}, "sites": [["Gd", "2i", 0.0185, 0.8937, 0.6872], ["Gd", "2i", 0.1391, 0.7465, 0.0535], ["Gd", "2i", 0.3918, 0.2057, 0.1625], ["Rh", "1a", 0, 0, 0], ["Cl", "2i", 0.0968, 0.8341, 0.3744], ["Cl", "2i", 0.1869, 0.6339, 0.7315], ["Cl", "2i", 0.2569, 0.4572, 0.0771], ["Cl", "2i", 0.3786, 0.2884, 0.4814], ["Cl", "2i", 0.4411, 0.0774, 0.8268]], "relaxed_in": "r²SCAN+rVV10", "starting_structure": "a guess, made by putting other elements into another crystal's structure, and relaxing or resizing it with learned potentials"}, "values": {"magnetic_order": "antiferromagnetic", "kind_of_order_is_decided_in_this_method": true, "net_moment_μB_per_formula_unit": 0.0, "site_moments_μB": {"Gd1": [7.03, -7.03], "Gd2": [7.05, -7.05], "Gd3": [7.0, -7.0], "Rh": [0.1, -0.1]}, "list_of_orders": [{"order": "the ground state's order (spins opposed in all of the Gd1–Gd3 pairs at 3.69 Å, all of the Gd2–Gd2 pairs at 4.22 Å, all of the Gd1–Gd1 pairs at 4.29 Å, all of the Gd1–Gd3 pairs at 4.32 Å, none of the Gd2–Gd3 pairs at 5.60 Å, all of the Gd1–Gd2 pairs at 5.61 Å and none at 5.74 Å)", "energy_meV_per_magnetic_atom": -10.9}, {"order": "spins opposed in all of the Gd1–Gd3 pairs at 3.69 Å, all of the Gd2–Gd2 pairs at 4.22 Å, all of the Gd1–Gd1 pairs at 4.29 Å, none of the Gd1–Gd3 pairs at 4.32 Å, none of the Gd2–Gd3 pairs at 5.60 Å, all of the Gd1–Gd2 pairs at 5.61 Å and all at 5.74 Å", "energy_meV_per_magnetic_atom": -10.2}, {"order": "spins opposed in all of the Gd1–Gd3 pairs at 3.69 Å, none of the Gd2–Gd2 pairs at 4.22 Å, all of the Gd1–Gd1 pairs at 4.29 Å, all of the Gd1–Gd3 pairs at 4.32 Å, all of the Gd2–Gd3 pairs at 5.60 Å, all of the Gd1–Gd2 pairs at 5.61 Å and none at 5.74 Å", "energy_meV_per_magnetic_atom": -10.2}, {"order": "spins opposed in all of the Gd1–Gd3 pairs at 3.69 Å, none of the Gd2–Gd2 pairs at 4.22 Å, all of the Gd1–Gd1 pairs at 4.29 Å, none of the Gd1–Gd3 pairs at 4.32 Å, all of the Gd2–Gd3 pairs at 5.60 Å, all of the Gd1–Gd2 pairs at 5.61 Å and all at 5.74 Å", "energy_meV_per_magnetic_atom": -9.6}, {"order": "parallel spins", "energy_meV_per_magnetic_atom": 0}]}, "ground_state": {"method": "r²SCAN+rVV10", "program": "dft", "energy_above_hull_meV_per_atom": 21}, "notes_on_the_results": {"notes": ["By their coarse meshes of k-points, the list's energies can be several meV off.", "Spins are opposed in all of the Gd1–Gd3 pairs at 3.70 Å and in none of the Gd1–Gd2 pairs at 3.74 Å. The pairs that Cl bridges at over 140° are Gd–Cl–Gd at 5.59 Å (170°) and 5.75 Å (177°), all parallel; and Gd–Cl–Gd at 5.62 Å (174°), all opposed.", "This is the lowest state found from 42 collinear starts. The list's distances and energies, per Gd, are from rougher runs with fewer k-points, on the structure relaxed from parallel spins. With the two compared states relaxed and with the full k-points, this state lies 12.5 meV per Gd below parallel spins. The list leaves out further states, from −9.7 up.", "In r²SCAN+rVV10, a gap as narrow as this crystal's is often half the real one, or less."]}}